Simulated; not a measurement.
{"series": "Adsorption of WCl5 on metals with adsorbed O", "what_changes": "the metal, with its usual cover of O", "about": "These values are gathered from the members' own records, and the series may have further members that aren't given here. A pair of members is compared in the methods that have both. The methods disagree on it if two put it in opposite orders, each by more than any stated margin, and it's otherwise too close to tell if one is within that margin. Signs are counted likewise. A percentage is null where the mean size is within the margin. Agreement between methods doesn't show that they're right.", "quantities": [{"quantity": "adsorption energy, in eV", "methods_and_checks": ["Plane-wave PAW DFT, with one adsorbate in a periodic slab's cell. A learned potential proposed the poses, r²SCAN+rVV10 relaxed the best, and the other functionals took its lowest structure, which they relaxed again on metals and left as it was elsewhere, so another form may be lower in them. Each value is for the lowest structure found in which the adsorbate stays whole, counted from the clean slab and the free adsorbate, and is negative for binding. A member that reacted in every start, or in effect in its lowest structure, is missing. Reactions weren't searched for and no barrier was calculated, so a member with no remark on a lower product may be only metastable too. Members can also differ in their cell, as each one's coverage shows, and unlike surfaces in their slab's thickness and in how fully they're ended."], "members": [{"member": "Mo(110), with half a layer of O in threefold hollows (2×1)", "note": "0.9 per nm²; W bonded to the surface's O at 2.00 Å, with 1 W–Cl bond much stretched; the search also met a lower product of a reaction, at -3.68 eV in r²SCAN+rVV10; its class is unchecked against measurements; its own record has a doubt", "r²SCAN+rVV10": -2.54}, {"member": "Ru(0001), with a quarter layer of O in hcp hollows (2×2)", "note": "1.0 per nm²; W bonded to the surface's O at 2.01 Å; its class is unchecked against measurements", "r²SCAN+rVV10": -3.75, "rev-vdW-DF2": -3.39, "vdW-DF2": -2.21}, {"member": "W(110), with half a layer of O in threefold hollows (2×1)", "note": "0.9 per nm²; W bonded to the surface's O at 2.05 Å, with 1 W–Cl bond much stretched; the search also met a lower product of a reaction, at -3.51 eV in r²SCAN+rVV10; its class is unchecked against measurements; its own record has a doubt", "r²SCAN+rVV10": -2.23}, {"member": "Ir(111), with a quarter layer of O in fcc hollows (2×2)", "note": "1.0 per nm²; W bonded to the surface's O at 1.76 Å, with 2 Ir–O bonds of the slab opened; its class is unchecked against measurements", "r²SCAN+rVV10": -3.48, "rev-vdW-DF2": -3.27, "vdW-DF2": -2.57}], "agreement": {"margin": 0.05, "all methods": {"on_each_member's_sign": {"agree": 2, "disagree": 0}, "on_each_pair's_order": {"agree": 0, "disagree": 1}}, "rev-vdW-DF2 against r²SCAN+rVV10": {"on_each_member's_sign": {"agree": 2, "disagree": 0}, "on_each_pair's_order": {"agree": 1, "disagree": 0}, "mean_difference": 0.285, "mean_absolute_difference_as_percent_of_the_mean_size": 7.9, "mean_absolute_difference_in_changes_between_members_as_percent_of_their_mean_size": 55.6}, "vdW-DF2 against r²SCAN+rVV10": {"on_each_member's_sign": {"agree": 2, "disagree": 0}, "on_each_pair's_order": {"agree": 0, "disagree": 1}, "mean_difference": 1.23, "mean_absolute_difference_as_percent_of_the_mean_size": 33.9, "mean_absolute_difference_in_changes_between_members_as_percent_of_their_mean_size": 233.3}}}]}